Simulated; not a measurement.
{"material": "Pnma LaFeO₃(100) on R3c BiFeO₃(11-20)", "family": "junctions of semiconductors and insulators", "design": {"substrate": "BiFeO3", "film": "LaFeO3", "fit": 1}, "method": "One abrupt interface between two stoichiometric slabs in vacuum, at 0 K, with the film strained to the substrate. Indices are on the axes of each space group's standard setting. Each crystal was relaxed beforehand in r²SCAN+rVV10 in VASP. The learned potential PET-MAD ranked its faces and endings, and with D3 chose the arrangement, and but for magnetic metals and some other magnets set the film's thinning and inner displacements and each slab's far face, which DFT holds as they are. r²SCAN+rVV10 in our DFT code (PAW, 480 eV, dipole correction) relaxed up to 6 Å on each side of the interface, and the same atoms of each slab alone, for up to three pairs of endings. The values are those of the pair with the highest work of separation less the cost of its two cuts, which is the potential's less what the bare slabs gain in DFT. Band edges are those of the unstrained bulk crystals in HSE06, plus any spin–orbit shift from r²SCAN in VASP, lined up by the atoms' potentials in each slab's middle, and followed to the interface along any field there.", "check_against_measurements": {"summary": "The valence offsets were compared with published measurements on 103 pairs, whatever face was measured, and the conduction offsets on 40, many of them derived from measured gaps. They were 0.91 and 0.93 eV off (root mean square). Half of the valence offsets were within 0.38 eV, but 19 missed by over 1 eV, and the worst by 3.9 eV. Sorted afterwards, those with a face that is said to be made neutral by a partly filled plane, or with a warning of a field, did no better than predicting no change, and those with a gap of over 6 eV were about 1.2 eV off. The work and the dipole are unchecked. About a fifth of the library was added after this comparison: most of its magnets, ordered alloys and semimetals, every crystal of over 24 atoms, and those with Pr, Nd or a noble gas.", "properties": {"valence offset": {"bar": "missed, with a mean error in a change of 0.92 eV, against a bar of 0.35 and 1.76 for predicting no change", "least_change_taken_as_resolved": "0.95 eV"}, "conduction offset": {"bar": "missed, with a mean error in a change of 0.70 eV, against a bar of 0.35 and 1.42 for predicting no change", "least_change_taken_as_resolved": "0.95 eV"}}}, "known_limit": "Our DFT code often warns that a k-mesh, which is shifted off Γ, lacks the crystal's symmetry. For 107 bulk crystals with that warning, the HSE06 gaps were within 0.1 eV of VASP's. Its effect on the slabs is untested.", "warnings": ["HSE06 can miss a magnet's gap by over 1 eV. It makes those of iron(III)'s and chromium(III)'s oxides too wide, and those of manganese(II)'s compounds too narrow.", "Only one relative direction of the two magnets' spins was tried.", "Nothing tests how far the two crystals would react in time, or whether this interface could be grown. Other faces, endings or oxygen contents can give very different values."], "caution": "Some of these results are doubtful; see the notes after them.", "substrate": {"formula": "BiFeO3", "space_group": "R3c", "lattice_lengths_A": [5.558, 5.558, 13.717], "face": "(11-20)", "cells_in_the_ending": 1, "outer_planes_before_relaxing": "O₂, O at 0.9 Å, Bi₂Fe₂ at 1.3 Å, O at 1.7 Å (the cut goes through a plane of O₃, and leaves it partly filled, with O₂)", "on_the_relaxed_bare_face": "each element's outermost atom lies at a depth of 0.0 Å for O, 0.9 Å for Bi and 1.1 Å for Fe", "space_group_note": "The group is that without the spins. The cell was relaxed in a magnetic order of lower symmetry.", "hse06_gap_eV": 3.38, "r2scan_rvv10_gap_without_spin_orbit_coupling_eV": 1.89, "spin_orbit_coupling_included": false, "bare_ionisation_energy_eV": 7.19, "bare_electron_affinity_eV": 3.81}, "film": {"formula": "LaFeO3", "space_group": "Pnma", "lattice_lengths_A": [5.544, 7.82, 5.533], "face": "(100)", "cells_in_the_ending": 1, "outer_planes_before_relaxing": "O, O at 0.4 Å, LaFe₂O₂ at 1.5 Å, La at 1.7 Å (the cut goes through a plane of O₂, and leaves it partly filled, with O)", "on_the_relaxed_bare_face": "each element's outermost atom lies at a depth of 0.0 Å for O, 1.0 Å for Fe and 1.0 Å for La", "space_group_note": "The group is that without the spins. The cell was relaxed in a magnetic order of lower symmetry.", "note": "The lattice lengths are the unstrained crystal's, and the bare levels the strained film's.", "hse06_gap_eV": 3.66, "r2scan_rvv10_gap_without_spin_orbit_coupling_eV": 1.7, "spin_orbit_coupling_included": false, "bare_ionisation_energy_eV": 6.59, "bare_electron_affinity_eV": 2.93}, "fit": "1 cell of LaFeO₃(100) on 1 of BiFeO₃(11-20), with [001] along [1-10-1], in 44.0 Å² and 140 atoms; the film is strained by +1.2% and +0.5% in the plane and −0.7% along its normal", "values": {"valence_offset_eV": -0.07, "conduction_offset_eV": 0.21, "work_of_separation_J_per_m2": 2.71, "shortest_distance_across_A": 1.92, "interface_dipole_eV": -0.67, "alignment": "between types I and II, as the two valence edges are nearly level"}, "standard_errors": {"work_of_separation_J_per_m2": 0.05, "valence_offset_eV": 0.04, "conduction_offset_eV": 0.04, "interface_dipole_eV": 0.06}, "definitions": {"valence_offset_eV": "The film's valence edge less the substrate's.", "conduction_offset_eV": "The film's conduction edge less the substrate's.", "work_of_separation_J_per_m2": "The energy to part the interface into two relaxed slabs, with the film still strained.", "shortest_distance_across_A": "The shortest distance between an atom of the substrate and one of the film.", "interface_dipole_eV": "How far joining raises the film's levels against the substrate's, from where a common vacuum level puts them.", "standard_errors": "Rough allowances for tied endings, a field in a slab, charge in r²SCAN's bands or a semimetal's gap on the k-mesh. They aren't statistical, and leave out the method's own error."}, "search": ["the learned potential PET-MAD, with D3's dispersion, relaxed 96 placings of 6 pairs of endings, and has a work of separation of 2.84 J/m² for this one", "BiFeO₃ ends, before relaxing and in one cell of its face, in O₂, O at 0.9 Å, Bi₂Fe₂ at 1.3 Å, O at 1.7 Å (the cut goes through a plane of O₃, and leaves it partly filled, with O₂)", "LaFeO₃ ends, before relaxing and in one cell of its face, in O, O at 0.4 Å, LaFe₂O₂ at 1.5 Å, La at 1.7 Å (the cut goes through a plane of O₂, and leaves it partly filled, with O)", "the potential has no spin, and was given Ga in place of Fe"], "other_endings": ["in the same DFT with LaFeO₃ ending in O₂, LaFe₂O₂ at 1.2 Å, La at 1.4 Å, O₂ at 2.4 Å, which ranks 0.11 J/m² behind: valence offset −0.06 eV, conduction offset +0.22 eV, dipole −0.74 eV and work of separation 2.62 J/m², with a bare ionisation energy of 6.51 eV for LaFeO₃ and O–Fe nearest across (its joined cell's furthest atom, of O, moved 2.73 Å; less sure, for a rearranged joined cell)", "in the same DFT with BiFeO₃ ending in O, O at 0.4 Å, O at 1.1 Å, Bi₂Fe₂ at 1.5 Å (the cut goes through a plane of O₃, and leaves it partly filled, with O) and LaFeO₃ ending in O₂, LaFe₂O₂ at 1.2 Å, La at 1.4 Å, O₂ at 2.4 Å, which ranks 0.19 J/m² behind: valence offset +0.02 eV, conduction offset +0.30 eV, dipole −0.79 eV and work of separation 2.61 J/m², with a bare ionisation energy of 7.32 eV for BiFeO₃, a bare ionisation energy of 6.51 eV for LaFeO₃ and O–Fe nearest across (its joined cell's furthest atom, of O, moved 0.31 Å)", "another pair of endings ties with the first, in this ranking or in the potential's alone, so its values could have come first"], "bonding": "shortest distance across 1.92 Å (O–Fe, the film's atom first); contacts within 1.17 times their covalent radii and 0.7 Å of both atoms' shortest: O–Fe 4.5 per nm² at 1.92–2.07 Å, Fe–O 4.5 per nm² at 1.98–1.99 Å, O–Bi 2.3 per nm² at 2.20 Å, La–O 6.8 per nm² at 2.50–3.09 Å", "magnetism": ["bulk BiFeO₃ is antiferromagnetic, with 4.0 µB on Fe, which came lowest from 6 collinear starts in VASP's r²SCAN before it was relaxed, by 89 meV for each magnetic atom; longer and non-collinear orders weren't tried, and the real crystal's may differ", "in our DFT code's spheres, which differ from VASP's, its magnetic atoms nearest the interface have 3.7 µB on Fe, against 3.6 µB on Fe at the bare face; inside the slab they have 3.7 µB on Fe", "BiFeO₃'s cells are counted as magnetic ones, and its slab's moments needn't cancel", "BiFeO₃'s edges leave out spin–orbit coupling", "bulk LaFeO₃ is antiferromagnetic, with 4.0 µB on Fe, which came lowest from 4 collinear starts in VASP's r²SCAN before it was relaxed, by 93 meV for each magnetic atom; longer and non-collinear orders weren't tried, and the real crystal's may differ", "in our DFT code's spheres, which differ from VASP's, its magnetic atoms nearest the interface have 3.8 µB on Fe, against 3.6 µB on Fe at the bare face; inside the slab they have 3.7 to 3.8 µB on Fe", "LaFeO₃'s cells are counted as magnetic ones, and its slab's moments needn't cancel", "LaFeO₃'s edges leave out spin–orbit coupling", "with spins started as in the bulk, the joined cell has 0.0 µB, and its parts 0.0"], "moments_of_the_structures_atoms_bohr_magnetons": [-0.19, 0.23, -0.17, -0.0, -0.0, 3.45, -3.48, 0.03, 0.17, 0.08, 0.02, -0.05, -0.08, -0.0, 0.0, 3.66, -3.72, 0.06, 0.07, 0.04, -0.07, -0.06, -0.06, -0.0, -0.0, 3.74, -3.74, 0.06, 0.06, 0.06, -0.06, -0.06, -0.07, -0.0, 0.0, 3.74, -3.74, 0.06, 0.06, 0.07, -0.06, -0.06, -0.06, -0.0, 0.0, 3.74, -3.73, 0.06, 0.07, 0.07, -0.06, -0.07, -0.06, -0.0, 0.0, 3.73, -3.72, 0.07, 0.06, 0.07, -0.07, -0.09, -0.05, -0.0, -0.0, 3.7, -3.71, 0.04, 0.03, 0.05, -0.19, 0.19, -0.0, 0.03, 3.53, -3.53, -0.11, 0.0, -0.07, 0.08, 0.12, 0.06, -0.0, -0.03, -3.69, 3.68, -0.02, -0.0, -0.04, -0.02, 0.0, -0.05, -0.0, 0.01, 3.79, -3.73, 0.0, -0.0, 0.0, 0.01, 0.01, 0.0, -0.0, -0.0, -3.79, 3.79, -0.0, -0.0, 0.0, -0.0, -0.0, 0.0, -0.0, 0.0, 3.79, -3.78, 0.0, -0.0, -0.0, -0.0, -0.0, -0.0, -0.0, -0.0, -3.78, 3.76, 0.0, 0.0, 0.01, -0.0, 0.01, 0.0, 0.0, 0.03, 3.78, -3.77, -0.02, -0.0, -0.06, -0.02], "structure": {"cell_A": [[5.586, 0.0, 0.0], [0.056, 7.88, 0.0], [0.0, 0.0, 51.2]], "symbols": "O O O Bi Bi Fe Fe O O O O O O Bi Bi Fe Fe O O O O O O Bi Bi Fe Fe O O O O O O Bi Bi Fe Fe O O O O O O Bi Bi Fe Fe O O O O O O Bi Bi Fe Fe O O O O O O Bi Bi Fe Fe O O O O O La O Fe Fe O La O O O O La O Fe Fe O La O O O O La O Fe Fe O La O O O O La O Fe Fe O La O O O O La O Fe Fe O La O O O O La O Fe Fe O La O O O O La O Fe Fe O La O O", "substrate_atoms": 70, "positions_from_the_learned_potential_A": [[3.67, 6.38, 6.81], [1.52, 2.33, 6.65], [0.54, 4.79, 7.13], [2.46, 4.11, 7.5], [2.62, 0.01, 7.94], [0.3, 2.05, 7.94], [5.26, 6.23, 7.71], [0.27, 0.14, 7.93], [2.01, 6.15, 9.08], [4.52, 2.69, 8.98], [1.66, 2.66, 9.3], [4.8, 6.05, 9.54], [3.37, 0.37, 10.18], [0.06, 7.84, 10.6], [0.07, 3.96, 10.56], [3.12, 6.07, 10.58], [3.11, 2.25, 10.53], [3.37, 4.19, 10.95], [4.91, 2.11, 11.68], [1.76, 6.56, 11.88], [4.55, 6.59, 12.06], [2.11, 2.11, 12.21], [0.61, 4.24, 12.95], [2.86, 3.97, 13.33], [2.83, 0.03, 13.33], [0.33, 2.19, 13.33], [0.36, 6.13, 13.33], [0.58, 0.3, 13.71], [2.14, 6.05, 14.45], [4.52, 2.65, 14.6], [1.73, 2.65, 14.84], [4.93, 6.05, 14.99], [3.37, 0.3, 15.73], [0.04, 0.03, 16.11], [0.07, 3.97, 16.11], [3.15, 6.13, 16.11], [3.13, 2.19, 16.11], [3.4, 4.24, 16.49], [4.9, 2.11, 17.23], [1.76, 6.59, 17.38], [4.55, 6.59, 17.62], [2.11, 2.11, 17.76], [0.61, 4.24, 18.5], [2.86, 3.97, 18.89], [2.83, 0.03, 18.89], [0.33, 2.19, 18.89], [0.36, 6.13, 18.89], [0.58, 0.3, 19.27], [2.14, 6.05, 20.01], [4.55, 2.61, 20.18], [1.73, 2.62, 20.36], [4.92, 6.06, 20.51], [3.39, 0.29, 21.31], [0.05, 0.02, 21.63], [0.06, 3.94, 21.65], [3.18, 6.12, 21.63], [3.13, 2.18, 21.62], [3.39, 4.23, 21.97], [4.86, 2.13, 22.8], [1.81, 6.52, 22.91], [4.58, 6.53, 23.1], [2.07, 2.11, 23.21], [0.6, 4.22, 24.15], [2.85, 3.94, 24.37], [2.9, 7.87, 24.4], [0.35, 2.14, 24.38], [0.36, 6.15, 24.38], [0.66, 0.25, 24.71], [2.1, 5.97, 25.5], [4.66, 2.23, 25.81], [5.19, 2.25, 44.55], [1.42, 6.12, 44.49], [0.46, 0.33, 43.53], [3.29, 4.11, 43.55], [2.95, 6.02, 43.48], [3.54, 2.25, 43.63], [2.79, 0.56, 43.61], [0.37, 4.24, 43.43], [4.38, 2.03, 41.97], [4.6, 6.41, 42.68], [1.58, 2.53, 42.05], [1.92, 5.94, 41.85], [3.1, 0.28, 40.93], [5.46, 4.28, 40.81], [0.34, 6.15, 40.71], [0.25, 2.26, 40.74], [0.58, 0.22, 40.82], [3.05, 4.08, 40.7], [4.34, 1.91, 39.47], [4.32, 6.49, 39.62], [1.5, 2.48, 39.2], [1.51, 5.89, 39.2], [0.27, 0.24, 38.18], [3.49, 4.19, 38.11], [3.12, 6.16, 38.03], [3.09, 2.21, 38.03], [2.69, 0.24, 37.96], [0.33, 4.19, 37.88], [4.69, 1.95, 36.86], [4.73, 6.42, 36.86], [1.9, 2.48, 36.45], [1.92, 5.89, 36.45], [3.09, 0.25, 35.43], [5.51, 4.18, 35.36], [0.33, 6.15, 35.28], [0.3, 2.21, 35.28], [0.67, 0.25, 35.2], [3.09, 4.18, 35.13], [4.28, 1.95, 34.11], [4.31, 6.41, 34.11], [1.5, 2.48, 33.7], [1.51, 5.89, 33.7], [0.27, 0.24, 32.68], [3.49, 4.19, 32.61], [3.12, 6.16, 32.53], [3.09, 2.21, 32.53], [2.69, 0.24, 32.45], [0.33, 4.19, 32.38], [4.69, 1.95, 31.36], [4.73, 6.42, 31.36], [1.88, 2.52, 31.05], [1.91, 5.85, 31.01], [3.11, 0.26, 29.9], [5.58, 4.18, 29.8], [0.36, 6.18, 29.82], [0.35, 2.18, 29.83], [0.69, 0.24, 29.85], [3.1, 4.18, 29.72], [4.45, 1.9, 28.56], [4.4, 6.47, 28.64], [1.66, 2.38, 28.4], [1.59, 5.97, 28.27], [0.29, 0.22, 27.19], [3.46, 4.19, 27.31], [3.21, 6.13, 27.09], [3.15, 2.19, 27.09], [2.85, 0.24, 26.99], [0.31, 4.14, 27.1], [4.9, 6.17, 25.99], [1.78, 2.58, 25.77]], "relaxed_positions_A": [[3.67, 6.38, 6.81], [1.52, 2.33, 6.65], [0.54, 4.79, 7.13], [2.46, 4.11, 7.5], [2.62, 0.01, 7.94], [0.3, 2.05, 7.94], [5.26, 6.23, 7.71], [0.27, 0.14, 7.93], [2.01, 6.15, 9.08], [4.52, 2.69, 8.98], [1.66, 2.66, 9.3], [4.8, 6.05, 9.54], [3.37, 0.37, 10.18], [0.06, 7.84, 10.6], [0.07, 3.96, 10.56], [3.12, 6.07, 10.58], [3.11, 2.25, 10.53], [3.37, 4.19, 10.95], [4.91, 2.11, 11.68], [1.76, 6.56, 11.88], [4.55, 6.59, 12.06], [2.11, 2.11, 12.21], [0.61, 4.24, 12.95], [2.86, 3.97, 13.33], [2.83, 0.03, 13.33], [0.33, 2.19, 13.33], [0.36, 6.13, 13.33], [0.58, 0.3, 13.71], [2.14, 6.05, 14.45], [4.52, 2.65, 14.6], [1.73, 2.65, 14.84], [4.93, 6.05, 14.99], [3.37, 0.3, 15.73], [0.04, 0.03, 16.11], [0.07, 3.97, 16.11], [3.15, 6.13, 16.11], [3.13, 2.19, 16.11], [3.4, 4.24, 16.49], [4.9, 2.11, 17.23], [1.76, 6.59, 17.38], [4.55, 6.59, 17.62], [2.11, 2.11, 17.76], [0.61, 4.24, 18.5], [2.86, 3.97, 18.89], [2.83, 0.03, 18.89], [0.33, 2.19, 18.89], [0.36, 6.13, 18.89], [0.58, 0.3, 19.27], [2.14, 6.05, 20.01], [4.53, 2.65, 20.16], [1.72, 2.65, 20.38], [4.94, 6.03, 20.53], [3.4, 0.29, 21.25], [0.05, 0.02, 21.64], [0.05, 3.95, 21.65], [3.17, 6.13, 21.65], [3.12, 2.17, 21.64], [3.39, 4.23, 22.01], [4.88, 2.1, 22.78], [1.79, 6.59, 22.92], [4.57, 6.58, 23.13], [2.09, 2.04, 23.26], [0.61, 4.22, 24.09], [2.83, 3.96, 24.39], [2.88, 7.89, 24.43], [0.32, 2.14, 24.43], [0.34, 6.15, 24.42], [0.66, 0.26, 24.79], [2.12, 5.92, 25.49], [4.65, 2.23, 25.86], [5.21, 2.25, 44.67], [1.44, 6.12, 44.61], [0.48, 0.33, 43.65], [3.31, 4.11, 43.67], [2.97, 6.02, 43.6], [3.56, 2.25, 43.75], [2.81, 0.56, 43.73], [0.39, 4.24, 43.55], [4.4, 2.03, 42.09], [4.62, 6.41, 42.8], [1.61, 2.53, 42.17], [1.94, 5.94, 41.97], [3.12, 0.28, 41.05], [5.48, 4.28, 40.93], [0.36, 6.15, 40.82], [0.27, 2.26, 40.86], [0.6, 0.22, 40.94], [3.07, 4.08, 40.82], [4.36, 1.91, 39.59], [4.34, 6.49, 39.74], [1.52, 2.48, 39.32], [1.54, 5.89, 39.32], [0.29, 0.24, 38.3], [3.52, 4.19, 38.23], [3.14, 6.16, 38.15], [3.11, 2.21, 38.15], [2.71, 0.24, 38.08], [0.35, 4.19, 38.0], [4.71, 1.96, 36.98], [4.75, 6.42, 36.98], [1.92, 2.48, 36.57], [1.95, 5.89, 36.57], [3.12, 0.25, 35.55], [5.53, 4.18, 35.48], [0.35, 6.16, 35.4], [0.32, 2.22, 35.4], [0.69, 0.25, 35.32], [3.11, 4.18, 35.25], [4.3, 1.95, 34.23], [4.34, 6.42, 34.23], [1.52, 2.48, 33.82], [1.54, 5.89, 33.82], [0.29, 0.24, 32.8], [3.52, 4.19, 32.72], [3.14, 6.16, 32.65], [3.11, 2.21, 32.65], [2.71, 0.24, 32.57], [0.35, 4.19, 32.5], [4.71, 1.96, 31.48], [4.75, 6.42, 31.48], [1.9, 2.54, 31.12], [1.94, 5.84, 31.07], [3.14, 0.26, 30.03], [5.55, 4.18, 29.87], [0.37, 6.18, 29.9], [0.36, 2.18, 29.92], [0.74, 0.23, 29.92], [3.11, 4.18, 29.79], [4.44, 1.85, 28.64], [4.38, 6.52, 28.72], [1.64, 2.41, 28.44], [1.56, 5.96, 28.3], [0.29, 0.22, 27.26], [3.49, 4.19, 27.4], [3.2, 6.13, 27.15], [3.15, 2.18, 27.15], [2.8, 0.24, 26.99], [0.32, 4.15, 27.17], [4.91, 6.16, 26.05], [1.77, 2.65, 25.81]], "largest_force_eV_per_A": 0.058}, "notes_on_the_results": {"warnings": ["BiFeO₃'s bare levels, and so the dipole, are those of its partly filled plane, and may be far from a real surface's. So may the line-up, where the crystals hardly bond.", "LaFeO₃'s bare levels, and so the dipole, are those of its partly filled plane, and may be far from a real surface's. So may the line-up, where the crystals hardly bond."]}, "run_times": ["structure search with the learned potential PET-MAD and D3 (140 atoms): 614 s on 16 vCPUs (Intel Xeon).", "r²SCAN+rVV10 potentials and edges of a bulk crystal in our DFT code, 2 runs (10 to 20 atoms): 11 to 40 s each on 16 vCPUs (AMD EPYC).", "HSE06 band edges of a bulk crystal in our DFT code, 2 runs (10 to 20 atoms): 28 to 29 s each on 16 vCPUs (AMD EPYC).", "r²SCAN+rVV10 relaxation of a slab in our DFT code, 7 runs (70 to 140 atoms): 170 to 1,713 s each on 16 vCPUs (Intel Xeon).", "r²SCAN+rVV10 single point of a slab in our DFT code, 3 runs (140 atoms): 229 to 281 s each on 60 vCPUs (Intel Xeon).", "r²SCAN+rVV10 single point of a slab in our DFT code, 4 runs (70 atoms): 134 to 216 s each on 16 vCPUs (Intel Xeon)."]}